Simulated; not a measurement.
{"formula": "Fr5CuSb2", "space_group": "R-3m", "property": "relaxed structure and formation energy", "method": {"name": "r²SCAN+rVV10", "program": "dft", "known_error": "On compounds with a large volume per atom in our tests, it missed measured formation enthalpies by 0.06 eV per atom and volumes by 1.7% on average."}, "notes": ["A learned potential took the relaxation's first steps, and DFT finished it. No distortion of lower symmetry was looked for, except any that an order of spins or orbitals brings, so the crystal may be unstable against one.", "The values with spin–orbit coupling rest on a further run, with no atom moved. All the others leave it out.", "The hull is built from a list of measured and predicted phases of these elements, in the same method. Most of those were relaxed by a learned potential and then loosely by DFT, which in a few left the potential's cell as it was.", "A label such as Fr1 counts that element's sites, in the structure's order.", "Our list of phases has no other structure of this formula, so none was compared.", "Nearly all the compounds of Fr from which the hull is built are copies of like elements' compounds, so a missing competing phase is likelier than usual.", "Francium has no stable isotope, so this crystal is radioactive.", "Without spin–orbit coupling, a narrow gap in r²SCAN+rVV10 of a compound of Sb, Te, Hg or Tl can be too wide as well as too narrow."], "structure": {"cell": {"a": 6.521, "c": 29.644}, "sites": [["Fr", "3a", 0, 0, 0], ["Fr", "6c", 0, 0, 0.1409], ["Fr", "6c", 0, 0, 0.2835], ["Cu", "3b", 0, 0, 0.5], ["Sb", "6c", 0, 0, 0.416]], "relaxed_in": "r²SCAN+rVV10", "before_relaxation": {"source": "a guess, made by putting other elements into another crystal's structure, with its cell estimated from like compounds, by learned potentials and a fit to DFT's volumes", "space_group": "R-3m", "cell": {"a": 6.552, "c": 30.066}, "sites": [["Fr", "3a", 0, 0, 0], ["Fr", "6c", 0, 0, 0.1427], ["Fr", "6c", 0, 0, 0.2838], ["Cu", "3b", 0, 0, 0.5], ["Sb", "6c", 0, 0, 0.4153]]}}, "values": {"formation_energy_eV_per_atom": -0.444, "energy_above_hull_meV_per_atom": 0, "band_gap_eV": 0.73, "gap_is_direct": false, "least_direct_gap_eV": 1.19, "density_g_per_cm3": 6.49, "volume_Å3_per_atom": 45.49, "magnetic_order": "none", "formation_energy_with_spin_orbit_eV_per_atom": -0.453, "band_gap_with_spin_orbit_eV": 0.74, "least_direct_gap_with_spin_orbit_eV": 1.08, "dimensions_of_bonding": 3, "is_polar": false, "nearest_neighbours_Å": {"Cu–Sb": 2.49, "Fr–Cu": 3.84, "Fr–Sb": 3.89, "Fr–Fr": 4.04}, "neighbours": {"Fr1": "8 Fr (6 at 4.04 and 2 at 4.18 Å) and 6 Sb at 4.49 Å", "Fr2": "3 Cu at 3.84 Å, 8 Fr at 4.06 to 4.63 Å and 3 Sb at 4.14 Å", "Fr3": "4 Sb (3 at 3.89 and 1 at 3.93 Å) and 7 Fr (3 at 4.04, 1 at 4.23 and 3 at 4.63 Å)", "Cu": "2 Sb at 2.49 Å (180° apart) and 6 Fr at 3.84 Å", "Sb": "1 Cu at 2.49 Å and 10 Fr at 3.89 to 4.49 Å [3 more Fr at 4.98 Å]"}, "lowest_mixture_of_other_formulas": [{"formula": "Fr3Sb", "space_group": "Fm-3m", "share_of_atoms": 0.5, "formation_energy_eV_per_atom": -0.488, "structure_is_by_analogy": true}, {"formula": "Fr2Sb", "space_group": "Pnma", "share_of_atoms": 0.375, "formation_energy_eV_per_atom": -0.528, "structure_is_by_analogy": true}, {"formula": "Cu", "share_of_atoms": 0.125}], "energy_above_that_mixture_meV_per_atom": -2}, "notes_on_the_results": {"notes": ["The formation energy is relative to bcc Fr (a calculated form, as the solid has never been made), fcc Cu and rhombohedral Sb.", "The relaxed crystal is itself among the listed phases, one built by analogy with a form of K₅CuSb₂.", "No moments survive from a start with parallel spins.", "The band gap is indirect, from the zone-boundary point k = (0.5, 0, 0.5) to Γ. The least direct gap lies at Γ. Here k is in the reciprocal axes of the conventional cell."]}, "run_times": {"relaxation_and_ground_state": ["The learned potential PET-MAD, first guess at the structure, which DFT may not use (8 atoms): 7 s on 4 vCPUs (AMD EPYC).", "r²SCAN+rVV10 single point, 3 runs (8 atoms): from 57 s (32 k-points) to 87 s (36 k-points, spin-polarised) on 4 vCPUs (Intel Xeon), summing to 3.7 min.", "r²SCAN+rVV10 relaxation (8 atoms, 49 k-points, 6 steps): 3.4 min on 4 vCPUs (Intel Xeon).", "r²SCAN+rVV10 relaxation (8 atoms, 108 k-points, 4 steps): 49 s on 16 vCPUs (Intel Xeon).", "r²SCAN+rVV10 single point with band energies (8 atoms, 108 k-points, bands at 51 k-points): 35 s on 16 vCPUs (Intel Xeon).", "r²SCAN+rVV10 single point with band energies, 2 runs (8 atoms, 108 k-points): 77 s (bands at 19 k-points) and 82 s (bands at 11 k-points) on 4 vCPUs (Intel Xeon).", "r²SCAN+rVV10+SOC single point with band energies (8 atoms, 32 k-points, bands at 7 k-points): 95 s on 16 vCPUs (Intel Xeon).", "Together these used 87 vCPU-minutes."]}}